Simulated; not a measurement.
{"property": "local vibrational modes of a defect", "host": "monoclinic ZrO₂", "formula": "ZrO2", "defect": "Ge on a site of Zr paired with Si on a site of Zr", "symbol": "Ge_Zr–Si_Zr", "charge": "+1", "space_group_of_the_host": "P2_1/c", "series": ["Local modes of Si on a site of Zr paired with another defect, in monoclinic ZrO₂", "Local modes of Ge_Zr–Si_Zr in monoclinic ZrO₂, by charge", "Local modes of Ge_Zr–Si_Zr(+1) across hosts"], "method": "Every value is calculated by DFT, and not measured, in the plane-wave PAW program VASP 6.6.1, and is in the meta-GGA r²SCAN unless it's under another method's name. The cell has 72 sites, on the lattice of r²SCAN in our DFT code, with one mean-value k-point, a cutoff of 500 eV and the PAW files Ge_d, O_GW_new, Si and Zr_sv_GW. Its charge has a uniform background, and its forces no correction for that. Each run began with a rough one in PBEsol, from neutral atoms, whose mismatch in charge can set off a BRMIX warning there. The form and spin that it starts from were the lowest at this charge in HSE06, in a search of many sites, shapes and spins in our DFT code, on an earlier build, in which this charge is stable for some Fermi levels. That leaves out states whose carrier spreads into the host's bands. Such a search misses a lower form in about 4% of cases. r²SCAN relaxed that start, and moved the light atom (Si#1) by ±0.02 Å along three axes. The other force constants began as the perfect supercell's in r²SCAN, with guessed springs for new bonds. Those that a local mode needs were then calculated, by further moves along it, until at least 95% of it lay along calculated moves. That analysis is by our own code. To compare methods, the screened hybrid HSE06 and the GGAs PBEsol and RPBE were each set to relax the defect in that cell, and to move it there along the highest of those modes, up to three (only the highest of a degenerate set), allowing for a small change in their shape. All keep that one lattice. Each method's own would change its values. There is no dispersion term, spin–orbit coupling, temperature or zero-point expansion of the lattice.", "lab_check": "For modes of heavier atoms, r²SCAN passed a check against 45 measured lines in semiconductors, with none in an oxide. It found no mode for one. Its harmonic values of the rest were 2.0% off on average and 9% at worst, and its changes between defects in one host were 8% off, with the right sign in 269 of the 270 that were over 3%. HSE06 was about 2% off, and PBEsol and RPBE 3 to 4% too low. Over both H and heavier atoms, 45 isotope shifts were 4.6% off. Most of the measured lines were read in abstracts, reviews and tables, and no mode in a gap of the host's bands was among them.", "known_error": "In 95 defects in oxides, nitrides and other crystals with wide gaps, a cell of about twice this size changed local modes by 0.5% on average and 2.6% at most, but for one that relaxed otherwise. A 2×2×2 k-mesh changed those of about 120 defects by 0.2% on average and 3% at most. Harder PAW files at 950 eV changed 115 defects' modes by 0.5% on average and 7% at most. Moving every atom changed three defects' by at most 0.2%. A mode near a band's edge can count as local in one cell and not in another, and one can be missed if it's weakly localised, above all in a gap, or if it lies mostly on a displaced neighbour. Under 1,000 cm⁻¹ HSE06's values, which come from its forces, are now and then rough. ", "definitions": "A local mode here lies outside the perfect crystal's phonon bands (over 1% above their top, or in a gap and 2.5% clear of them), and has at least 30% of its kinetic energy on the light atoms and their neighbours. The defect's other atoms may have modes of their own, which are given apart, and only where they were calculated and lie over 2% above the bands. The point group is that of the atoms within about 3 Å of the defect, to 0.05 Å. Modes that it makes degenerate are given as one, at their mean, since the cell's shape and its k-points can split them, and can lower the point group too. Wavenumbers are harmonic unless they're called anharmonic, and are for each element's commonest isotope. Whether a mode shows in infrared absorption or Raman scattering isn't calculated. A light atom's force constants and own wavenumbers are with every other atom held, along its three principal axes, and aren't lines of a spectrum. Its quartiles are those of the wavenumbers among which its kinetic energy along that axis is shared once all atoms move. Inside the host's bands these are rough, since they rest mostly on the perfect crystal's force constants, and are no sharp lines. A small v is a vacancy.", "structure_in_r²SCAN": {"shape": "One Ge lies on a 7-fold site of Zr, with 5 O at 1.80 to 1.95 Å. One Si lies 0.60 Å from a 7-fold site of Zr, with 4 O at 1.63 to 1.68 Å. Those two atoms are 4.06 Å apart.", "point_group": "C1", "atoms_Å": {"Si#1": "0.000 0.000 0.000", "O#2": "-1.206 -1.083 -0.209", "O#3": "-0.533 1.354 0.757", "O#4": "1.160 -0.739 0.957", "O#5": "-0.052 0.505 -1.603", "Ge#6": "-0.061 -3.161 2.541", "O#7": "1.882 1.178 1.829"}, "largest_force_left_eV/Å": 0.01}, "electrons_in_r²SCAN": {"net_spin_μB": 1, "moments_in_the_atoms'_spheres_μB": {"O#4": 0.31, "O#7": 0.51}, "least_gap_within_one_spin_at_the_k_point_eV": 0.98, "energies_of_other_net_spins_above_it_unrelaxed_eV": {"3 μB": 4.35}}, "top_of_the_host's_phonon_bands_in_r²SCAN": "806 cm⁻¹, from the force constants of a perfect cell of 144 sites. Those lack the long-range field of the longest longitudinal optical waves, which may lie higher, or in a gap. Without that field a gap among the optical bands can also close, and a mode in it then isn't listed.", "local_modes": [{"r²SCAN_wavenumber_cm⁻¹": 947, "degeneracy": 1, "lies": "17% above the host's phonon bands", "motion": "It mainly stretches O#2–Si#1.", "shares_of_its_kinetic_energy": {"O#2": 0.64, "Si#1": 0.25, "O#5": 0.05}, "moves_for_a_longest_of_1": {"Si#1": "0.27 0.34 0.18", "O#2": "-0.71 -0.70 0.00", "O#3": "0.05 -0.14 -0.09", "O#5": "0.06 0.13 -0.23"}, "changes_of_bonds_with_those_moves": {"Si#1–O#2": 1.44, "Si#1–O#3": -0.45, "Si#1–O#4": -0.15, "Si#1–O#5": 0.33}, "isotopes_in_r²SCAN": [{"change": "³⁰Si in place of ²⁸Si at Si#1", "wavenumber_cm⁻¹": 939, "shift_cm⁻¹": -7.5}, {"change": "¹⁸O in place of ¹⁶O at O#2", "wavenumber_cm⁻¹": 917, "shift_cm⁻¹": -30.3}], "by_method_cm⁻¹": {"r²SCAN": 947, "HSE06": 953, "PBEsol": 904, "RPBE": 914}, "methods'_range_as_%_of_their_mean": 5.3}, {"r²SCAN_wavenumber_cm⁻¹": 890, "degeneracy": 1, "lies": "10% above the host's phonon bands", "motion": "It mainly stretches O#3–Si#1.", "shares_of_its_kinetic_energy": {"O#3": 0.66, "Si#1": 0.19, "O#2": 0.06, "O#5": 0.04}, "moves_for_a_longest_of_1": {"Si#1": "0.18 -0.34 -0.14", "O#2": "-0.20 -0.21 0.03", "O#3": "-0.31 0.79 0.52", "O#5": "0.05 0.10 -0.23"}, "changes_of_bonds_with_those_moves": {"Si#1–O#2": 0.17, "Si#1–O#3": 1.4, "Si#1–O#4": -0.19, "Si#1–O#5": 0.22}, "isotopes_in_r²SCAN": [{"change": "³⁰Si in place of ²⁸Si at Si#1", "wavenumber_cm⁻¹": 884, "shift_cm⁻¹": -5.8}, {"change": "¹⁸O in place of ¹⁶O at O#3", "wavenumber_cm⁻¹": 858, "shift_cm⁻¹": -32.7}], "by_method_cm⁻¹": {"r²SCAN": 890, "HSE06": 899, "PBEsol": 851, "RPBE": 855}, "methods'_range_as_%_of_their_mean": 5.5}, {"r²SCAN_wavenumber_cm⁻¹": 825, "degeneracy": 1, "lies": "2% above the host's phonon bands, but so near them that the longest longitudinal optical waves, which the cell lacks, may reach it", "shares_of_its_kinetic_energy": {"Si#1": 0.37, "O#5": 0.25, "O#4": 0.2, "O#2": 0.05}, "moves_for_a_longest_of_1": {"Si#1": "0.19 -0.42 0.80", "O#2": "0.31 0.30 0.03", "O#3": "0.03 -0.16 -0.14", "O#4": "-0.62 0.39 -0.53", "O#5": "0.12 0.38 -0.92"}, "changes_of_bonds_with_those_moves": {"Si#1–O#2": -0.46, "Si#1–O#3": -0.16, "Si#1–O#4": -1.68, "Si#1–O#5": 1.88}, "isotopes_in_r²SCAN": [{"change": "³⁰Si in place of ²⁸Si at Si#1", "wavenumber_cm⁻¹": 815, "shift_cm⁻¹": -9.9}], "by_method_cm⁻¹": {"r²SCAN": 825, "HSE06": 842, "PBEsol": 789, "RPBE": 795}, "methods'_range_as_%_of_their_mean": 6.4}], "light_atoms_in_r²SCAN": [{"atom": "Si#1", "neighbours_Å": {"O#2": 1.635, "O#3": 1.64, "O#4": 1.675, "O#5": 1.682}, "principal_axes": [{"axis": "-0.48 -0.58 -0.66", "force_constant_eV/Å²": 44.2, "own_wavenumber_cm⁻¹": 655, "quartiles_cm⁻¹": [420, 580, 890]}, {"axis": "0.38 -0.82 0.44", "force_constant_eV/Å²": 37.3, "own_wavenumber_cm⁻¹": 602, "quartiles_cm⁻¹": [280, 510, 830]}, {"axis": "0.79 0.04 -0.61", "force_constant_eV/Å²": 28.3, "own_wavenumber_cm⁻¹": 525, "quartiles_cm⁻¹": [240, 400, 730]}]}], "bonds_by_method_Å": {"mean from Si#1 to O#2, O#3, O#4 and O#5": {"r²SCAN": 1.658, "HSE06": 1.655, "PBEsol": 1.675, "RPBE": 1.674}}, "host_crystal": {"primitive_cell_Å": ["5.1534 0.0000 -0.0098", "0.0000 5.2249 0.0000", "-0.8617 0.0000 5.2606"], "supercell_matrices": {"72 sites": [[-1, 1, 1], [-1, -1, 1], [1, 0, 2]]}}, "run_times": ["r²SCAN relaxation, force constants and local modes, in VASP, in the small cell (72 atoms): 14,064 s on 16 vCPUs (Intel Xeon).", "HSE06 relaxation and displacements, in VASP, in the small cell (72 atoms): 8,554 s on 32 vCPUs (AMD EPYC).", "PBEsol relaxation and displacements, in VASP, in the small cell (72 atoms): 2,532 s on 16 vCPUs (Intel Xeon).", "RPBE relaxation and displacements, in VASP, in the small cell (72 atoms): 2,391 s on 16 vCPUs (Intel Xeon).", "r²SCAN single point at another spin, in VASP, in the small cell (72 atoms): 217 s on 16 vCPUs (AMD EPYC)."]}